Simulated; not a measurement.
{"film": "amorphous InGaZnO₄ (cooled at 270 K/ps)", "defect": "one added F", "series": "Added F atoms in amorphous InGaZnO₄ (cooled at 270 K/ps), from site to site", "method": "Plane-wave PAW DFT in our DFT code, at the one k-point (¼, ¼, ¼) and at the film's own fixed lattice. r²SCAN found the structures, with the middle of a smooth cutoff at 330 eV in the searches and then at 540 eV. HSE06, DD-PBE0 and HISS are single points at those structures, at 510 eV. DD-PBE0 has 1/ε∞ = 0.279 of exact exchange, by the film's calculated ε∞, and HISS is a double range-separated hybrid. An even number of electrons was relaxed without spin, and then tested for a lower magnetic state in r²SCAN, but not in the hybrids. \"HSE06, relaxed\" is no single point, but has each structure converged again in HSE06. At each charge DFT relaxed starting structures about the site. Where a first round of those gave a form of the wanted sort, with an even number of electrons, a learned potential proposed more. The lowest form of that sort was taken, which needn't be the lowest in the cell. Where hops were searched, it then settled, step by step, into any lower minimum that it reaches with its charge kept, either over less than 0.2 eV or, if that minimum is no hop away, by a way no higher than its lowest hop. The film wasn't annealed about it. Only the ion F⁻ was searched, between the film's atoms or in the place of an O that it pushes out. The first starts lay within about 3.5 Å of the chosen O, and were followed wherever they relaxed to. A hop moves the defect by over 1.5 Å, or changes which anions are bonded to each other. It keeps its charge all the way, and in r²SCAN has a barrier back of at least 0.15 eV. Ways on which the charge leaves for a band weren't aimed at, and don't count. A move of under 2.5 Å counts only if the ion both loses a metal and gains one. Changing places with an O was hardly searched. A hop may only cross the void that it's in, and leaving that can take several times as much, so the lowest doesn't show how mobile it is. A hop's barrier is r²SCAN's highest saddle over the start, with no zero-point energy or correction for images. Where it has several, those within 0.1 eV of that one were tested too, and some lower ones, as where its prefactor is large. Its rate adds the waiting time over any of them that lengthens the wait by a quarter or more in some method. An untested one may still be the slowest. A rate is along that one way, and counts no time in any minimum but the start. A hop's end may fall further. A single hop may be undone, so these aren't the activation energies of diffusion. Climbing-image nudged elastic bands (NEBs) ran towards the likeliest neighbouring minima. A saddle was sought at each hump, and any that converged was relaxed down both sides, until saddles, or NEBs with no hump, joined the two ends, or a few rounds had run. The lowest hops found are given, with each sort of end in turn. Rates are from harmonic transition-state theory with quantum modes and no thermal expansion, times Skodje and Truhlar's tunnelling factor for a parabolic barrier. A prefactor is one saddle's rate divided by exp(−barrier/kT), so it includes the zero-point energy, which the barrier leaves out. Every method's rate has r²SCAN's prefactor, in which any other mode within 15 cm⁻¹ of zero counts as 15. The modes are the whole cell's, at the lower cutoff. Structures and charges are r²SCAN's. A way that was still unjoined after a few rounds of NEBs was dropped, unless those put it under every joined hop, in which case more were run. In, Ga and Zn count as bonded to O, F or N within 2.65, 2.35 and 2.5 Å, and to Cl within 0.35 more. Two anions are bonded within 2.1 Å, or 2.3 with Cl. A metal's count of O leaves out an added O₂. Its bond to O is broken or made if it passes that length by 0.15 Å on both sides.", "film's_making": "The film is modelled by 8 cubic, periodic and stoichiometric cells of 168 atoms, with no surface and no hydrogen of their own. A learned potential cooled each from a melt, at 270 K/ps from 1,900 to 700 K, at no pressure. r²SCAN relaxed the cells to zero pressure, though a cube keeps a shear stress of about 1 GPa, and aged them: it put a vacancy (neutral, and +2) or a proton at each O, or a hydride beside each metal atom, relaxed, undid that and relaxed again, and kept any form that was over 0.04 eV lower with no O–O or metal–metal bond. A wider search can still find lower ones. A sputtered or ALD film isn't made so, and its structure may differ.", "known_errors": "At 14 sites of seven such defects in two compositions, r²SCAN's search was repeated with about twice the starts and paths. Two, of F and Cl in an O's place, found lower starts and hadn't ended. Of the others' 14 lowest barriers, eight stayed within 0.05 eV, and six fell, by 3 to 23%, so a lower hop is often missed. Converged again in cells four times as large, in r²SCAN at the lower cutoff, 13 barriers moved by 0.06 eV (root mean square; 4% of their mean), and one of them by about 20%. Another, which moves 26 atoms, didn't converge there. At the same structures, 94 r²SCAN barriers, none of them O₂'s, differed in VASP by 0.05 eV (root mean square; 4% of their mean), and the oxide ion's by 9%. Against the RPA at the same structures, 131 barriers of F, Cl, N₂ and the oxide ion differed by 8% in r²SCAN, 4% in HSE06, 5% in DD-PBE0 and 14% in HISS (root mean squares, over their mean of 1.3 eV). These defects' prefactors weren't tested, and nor was the harmonic approximation.", "lab_check": "We know of no measured barrier or rate that is surely this defect's, so these values are unchecked.", "cell": {"atoms": "In24 Ga24 Zn24 O96", "side_Å": 12.91, "film's_density_g/cm³": 5.75}, "site": "cell 5, site 122, an O that was chosen at random, apart from its cell's others", "charges": [{"charge": "−1", "start": {"it_is": "a fluoride ion", "its_anions": [{"atom": "F", "its_metals_(and_how_many_O_each_has)": "Zn at 2.04 Å (3 O), In at 2.15 Å (5 O)", "Bader_charge_e": -0.79}]}, "search": "21 relaxations at neighbouring places, 22 NEBs and 20 saddles, some of which may be the same, with some steps of its lowest way taken from another search in this cell, whose relaxations and NEBs aren't in these counts", "hops": [{"hop": "F moves to another place", "its_move_Å": 3.14, "its_metals": {"kept": "none", "lost": "InZn", "gained": "InGaZn"}, "saddles_on_the_way": 1, "film's_change": {"furthest_move": "F by 3.14 Å", "move_over_0.5_Å": "1 F and 1 Zn", "bonds_broken": "1 In–O and 1 Zn–O", "bonds_made": "1 Zn–O"}, "saddle": {"its_unstable_mode_moves_most": "F", "its_anions": [{"atom": "F", "its_metals_(and_how_many_O_each_has)": "Ga at 1.91 Å (4 O), Zn at 2.27 Å (4 O)", "Bader_charge_e": -0.79}], "atoms_within_3.5_Å_of_the_moving_F_xyz": "F 0.00 0.00 0.00; Ga -0.49 0.28 -1.83; Zn 1.02 -1.90 0.70; O -2.17 -0.50 -1.27; O 1.38 0.93 -2.02; In 0.40 1.28 2.36; O 0.63 -0.77 2.55; O 2.68 -1.04 -0.02; O 2.30 1.60 1.30; O -0.57 -2.82 1.15; O -1.09 1.93 -2.47; Zn -1.12 -1.68 2.75; Zn -3.39 -0.50 0.23; Ga 2.68 -0.38 -2.13", "imaginary_wavenumber_cm⁻¹": 45}, "end": {"it_is": "a fluoride ion", "its_anions": [{"atom": "F", "its_metals_(and_how_many_O_each_has)": "Zn at 2.06 Å (3 O), Ga at 2.09 Å (4 O), In at 2.29 Å (5 O)", "Bader_charge_e": -0.81}]}, "end_over_the_start_eV": {"r²SCAN": -0.22, "HSE06": -0.26, "DD-PBE0": -0.29, "HISS": -0.37, "HSE06, relaxed": -0.25}, "barrier_eV": {"r²SCAN": 0.34, "HSE06": 0.29, "DD-PBE0": 0.28, "HISS": 0.22, "HSE06, relaxed": 0.3}, "barrier's_range_across_methods": {"eV": 0.12, "percent_of_their_mean": 40}, "zero-point_change_eV": 0.01, "rates": {"100 °C": {"prefactor_THz": 3.7, "log10_of_the_rate_per_second": {"r²SCAN": 8.0, "HSE06": 8.6, "DD-PBE0": 8.8, "HISS": 9.6, "HSE06, relaxed": 8.5}, "range_in_decades": 1.6}, "250 °C": {"prefactor_THz": 4.1, "log10_of_the_rate_per_second": {"r²SCAN": 9.4, "HSE06": 9.8, "DD-PBE0": 9.9, "HISS": 10.5, "HSE06, relaxed": 9.7}, "range_in_decades": 1.1}, "400 °C": {"prefactor_THz": 4.3, "log10_of_the_rate_per_second": {"r²SCAN": 10.1, "HSE06": 10.5, "DD-PBE0": 10.6, "HISS": 11.0, "HSE06, relaxed": 10.4}, "range_in_decades": 0.9}}}, {"hop": "F moves to another place", "its_move_Å": 3.06, "its_metals": {"kept": "none", "lost": "InZn", "gained": "InGa"}, "saddles_on_the_way": 3, "film's_change": {"furthest_move": "F by 3.06 Å", "move_over_0.5_Å": "1 F, 3 O and 2 Zn", "bonds_broken": "3 In–O and 1 Zn–O", "bonds_made": "2 In–O and 2 Zn–O"}, "saddle": {"its_unstable_mode_moves_most": "F", "its_anions": [{"atom": "F", "its_metals_(and_how_many_O_each_has)": "Ga at 1.96 Å (4 O), Ga at 2.08 Å (5 O)", "Bader_charge_e": -0.81}], "atoms_within_3.5_Å_of_the_moving_F_xyz": "F 0.00 0.00 0.00; Ga -1.17 -1.13 -1.08; Ga -0.66 1.83 -0.74; O -1.71 0.60 -1.64; O 0.15 -2.46 -0.64; O 0.37 2.52 0.71; O 1.80 0.39 2.22; O 0.87 2.15 -1.80; Ga 2.02 -1.90 -1.06; O -2.19 1.95 0.99; Ga 1.99 2.07 1.50; O -2.73 -1.83 -0.32; In -0.07 0.15 3.35; O 2.25 -2.34 0.91; O -1.06 -1.72 -2.83", "imaginary_wavenumber_cm⁻¹": 62}, "end": {"it_is": "a fluoride ion", "its_anions": [{"atom": "F", "its_metals_(and_how_many_O_each_has)": "Ga at 1.95 Å (5 O), In at 2.30 Å (4 O)", "Bader_charge_e": -0.81}]}, "end_over_the_start_eV": {"r²SCAN": 0.13, "HSE06": 0.02, "DD-PBE0": -0.02, "HISS": -0.17, "HSE06, relaxed": 0.03}, "barrier_eV": {"r²SCAN": 0.74, "HSE06": 0.6, "DD-PBE0": 0.57, "HISS": 0.49, "HSE06, relaxed": 0.61}, "barrier's_range_across_methods": {"eV": 0.25, "percent_of_their_mean": 41}, "zero-point_change_eV": 0.04, "rates": {"100 °C": {"prefactor_THz": 0.4, "log10_of_the_rate_per_second": {"r²SCAN": 1.6, "HSE06": 3.5, "DD-PBE0": 3.9, "HISS": 5.0, "HSE06, relaxed": 3.3}, "range_in_decades": 3.3}, "250 °C": {"prefactor_THz": 0.51, "log10_of_the_rate_per_second": {"r²SCAN": 4.6, "HSE06": 5.9, "DD-PBE0": 6.2, "HISS": 7.0, "HSE06, relaxed": 5.8}, "range_in_decades": 2.4}, "400 °C": {"prefactor_THz": 0.57, "log10_of_the_rate_per_second": {"r²SCAN": 6.2, "HSE06": 7.3, "DD-PBE0": 7.5, "HISS": 8.1, "HSE06, relaxed": 7.2}, "range_in_decades": 1.9}}}], "barriers_of_the_other_hops_that_were_found,_in_r²SCAN_at_the_lower_cutoff_eV": [1.19, 1.29, 2.3, 2.57], "notes": ["r²SCAN's search also met a minimum 0.36 eV under the start, with the defect 3.1 Å away and 14 of the atoms moved by over 0.5 Å. That may be a gain of the film's own."]}], "note_on_the_runs": "A run of rough relaxations has up to four, with the time of all and the steps of the longest.", "run_times": ["rough r²SCAN relaxations of a search, in our DFT code, 6 runs (169 atoms): 201 to 2,839 s each on 4 vCPUs (AMD EPYC, Intel Xeon).", "rough r²SCAN bands, with their saddles and descents, in our DFT code, 22 runs (169 atoms): 565 to 7,031 s each on 4 vCPUs (AMD EPYC, Intel Xeon).", "r²SCAN saddle search and single point, in our DFT code, 2 runs (169 atoms): 191 to 231 s each on 8 vCPUs (AMD EPYC).", "single points in HSE06, DD-PBE0, HISS, with the search for lower states, in our DFT code, 4 runs (169 atoms): 40 to 43 s each on one H100.", "HSE06 saddle search and single point, in our DFT code, 2 runs (169 atoms): 33 to 39 s each on one H100.", "r²SCAN relaxation and single point, in our DFT code, 2 runs (169 atoms): 164 to 237 s each on 8 vCPUs (AMD EPYC).", "HSE06 relaxation and single point, in our DFT code, 2 runs (169 atoms): 23 to 37 s each on one H100.", "the whole cell's rough r²SCAN force constants, by finite differences, in our DFT code, 5 runs (169 atoms): 210 to 242 s each on one H100.", "single points in r²SCAN, HSE06, DD-PBE0, HISS, with the search for lower states, in our DFT code, 3 runs (169 atoms): 51 to 58 s each on one H100."]}